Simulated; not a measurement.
{"property": "binding of a point defect to a dislocation", "host": "Nb", "host_structure": "bcc", "dislocation": "1/2⟨111⟩ screw dislocation", "burgers_vector": "1/2⟨111⟩, 2.83 Å long", "line": "⟨111⟩", "defect": "Zn in place of Nb", "series": ["Substitutes for Nb, and its vacancy, at the 1/2⟨111⟩ screw dislocation in Nb, by defect", "Zn in place of Nb at the dislocations of Nb, by dislocation", "Substitutional Zn at the 1/2⟨111⟩ screw dislocation in bcc elements, by host"], "definition": "The defect's energy in the perfect crystal less that at its best place found at the core, each over the same cell without it, so that a positive value means attraction. The defect is defined by the atoms added and removed, and may take any shape.", "cell": "A periodic cell of 405 atoms, 8.5 Å long along the line, has two straight dislocations of opposite sign. Each lies 20 Å from the nearest other, and the cell was strained to cancel its mean normal stresses across the line, which leaves shear stresses of up to 0.1 GPa. One dislocation takes the defect.", "method": "Plane-wave PAW DFT in our DFT code, at 0 K, with no vibrations or spin–orbit coupling. Every run has a cutoff of 330 eV (the middle of its fade, and below the program's default for many elements) and Gaussian smearing of 0.25 eV. PBEsol relaxed the structures, at its own lattice. The values in r²SCAN and RPBE are single points on those, scaled to each one's own volume. Each supercell's energy follows our DFT code's search for lower electronic states, magnetic ones included. The reference is a perfect supercell of 216 atoms with the same length along the line. Forces are under 0.02 eV/Å, with the atoms over 11 Å across the line from the defect held, on a 1×1×2 k-mesh that is shifted by a quarter step. Half-shifted meshes of 2×2×7 and 3×3×7 in the two cells, run from the same moments with no new search, change PBEsol's binding by +0.06 eV, which is added to each method's value. They also decide between places within 0.08 eV.", "search": "At the core the learned potential PET-MAD made 31 relaxations, from unlike sites and from random leaps. DFT relaxed 4 structures: the lowest of those and some sites picked for their strain or bonding. The perfect crystal was searched likewise, with 1 in DFT.", "known_errors": "This kind of calculation narrowly missed its check against measurements. r²SCAN gave 9 of 13 bindings within a factor of 1.5 (median error 18%), while H in Al, N in Fe, O in Ta and Ag in Al were 36 to 70% too weak. Differences between like cases had 13 of 16 signs right, but a median error of 53%, where 50% was allowed. That covers only the hosts Al, Fe, Ni, Cu, Ag, Ta and W. In a test with embedded-atom potentials, this cell bound a vacancy 1% more strongly in W and 7% more strongly in Fe than a cell over twice as wide. In 5 DFT repeats, a line at least half as long again changed the binding by 0.015 eV (3%) on average. In 11 random cases, a search twice as wide and from another seed changed none by over 0.03 eV (3%). On nine bindings in Al, Cu, Mo and W, eight of them in smaller cells, r²SCAN in VASP differed by 0.012 eV (2%) on average, and by at most 0.035 eV (9%). On 27 in Al, Nb and Ta it differed by 0.029 eV (4%) on average, and most for Fe, whose moments differed too: by 0.12 eV (14%) in Ta, and by 0.23 eV in Nb, where our DFT code found no binding. In 58 tests of r²SCAN, PBEsol and RPBE on small cells, these settings gave forces within 0.5% of those at 600 eV with the default cores.", "binding_energy_eV": {"PBEsol": 0.1, "r²SCAN": 0.12, "RPBE": 0.12}, "agreement": "All find attraction. They span 0.02 eV, or 18% of their mean size.", "by_place": {"about": "PBEsol's binding at each unlike place that it relaxed, on the relaxations' mesh, plus the finer meshes' change of the best place's binding. So the other rows can be 0.1 eV off.", "columns": ["x from the core's middle (Å)", "y", "the clean site's volume (% over the crystal's)", "nearest atoms", "binding (eV)"], "rows": [[-2.7, 1.8, 0.8, "12 Nb at 2.72–3.22 Å", 0.1], [9.7, -9.7, 0.1, "14 Nb at 2.81–3.28 Å", 0.05, "between the dislocations"], [-1.3, -0.6, 2.8, "12 Nb at 2.73–3.38 Å", 0.02], [1.5, 8.8, -0.6, "14 Nb at 2.77–3.34 Å", -0.01]]}, "structures_in_PBEsol": {"about": "Of the main states. Atoms are given in Å from the guest, with z along the line, and at the core y normal to {110}. The crystal's nearest neighbours are 2.83 Å apart. A Löwdin charge depends on its basis, and suits only a comparison of the two places.", "clean_core": {"atoms_unlike_the_crystal's_by_common_neighbour_analysis_in_2.83_ang_of_line": {"other": 3}}, "at_the_core": {"ang_from_the_core's_middle": 3.2, "clean_site's_Voronoi_volume_percent_over_the_crystal's": 0.8, "nearest_atoms": "12 Nb at 2.72–3.22 Å", "ang_off_its_site": 0.14, "host_atoms_that_moved_over_0.3_bonds": 0, "Lowdin_charge_e": 1.06, "moment_added_to_the_cell_muB": 0.0, "atoms": ["Zn 0.00 0.00 0.00", "Nb -2.59 -0.05 -0.84", "Nb -1.19 2.31 0.85", "Nb 0.15 -0.12 2.78", "Nb 0.17 -0.08 -2.78", "Nb 2.77 -0.10 0.35", "Nb 1.44 -2.38 -0.32", "Nb 1.48 2.20 -1.30", "Nb -1.20 -2.37 1.31", "Nb -1.21 -2.34 -1.52", "Nb 1.45 2.20 1.52", "Nb -2.51 -0.06 2.00", "Nb -1.15 2.25 -1.99", "Nb 2.93 -0.10 -2.51", "Nb 1.52 -2.52 2.54"]}, "in_the_perfect_crystal": {"nearest_atoms": "14 Nb at 2.82–3.24 Å", "ang_off_its_site": 0.0, "host_atoms_that_moved_over_0.3_bonds": 0, "Lowdin_charge_e": 1.06, "moment_added_to_the_cell_muB": 0.0, "atoms": ["Zn 0.00 0.00 0.00", "Nb 0.00 0.00 2.82", "Nb 0.00 0.00 -2.82", "Nb -1.34 2.32 0.94", "Nb 1.34 -2.32 -0.94", "Nb 2.67 0.00 0.95", "Nb -2.67 0.00 -0.95", "Nb 1.34 2.31 -0.95", "Nb -1.34 -2.31 0.95", "Nb -2.64 0.00 1.87", "Nb 2.64 0.00 -1.87", "Nb -1.32 -2.29 -1.87", "Nb 1.32 2.29 1.87", "Nb 1.32 -2.29 1.87", "Nb -1.32 2.29 -1.88"]}}, "run_times": ["PBEsol relaxation of the host alone in the dipole's cell, with a search for lower electronic states, in our DFT code (405 atoms): 86 s on one H200.", "a search of a defect's sites and shapes, with the learned potential PET-MAD, 2 runs (216 to 405 atoms): 91 to 136 s each on 16 vCPUs (AMD EPYC).", "PBEsol relaxation of the defect in the dipole's cell, with a search for lower electronic states, in our DFT code, 4 runs (405 atoms): 79 to 83 s each on one H100.", "PBEsol single point of the host alone in the dipole's cell, on a finer mesh, in our DFT code (405 atoms): 27 s on one H200.", "PBEsol single point of the defect in the dipole's cell, on a finer mesh, in our DFT code, 2 runs (405 atoms): 29 to 31 s each on one H100.", "r²SCAN single point of the defect in the dipole's cell, with a search for lower electronic states, in our DFT code (405 atoms): 122 s on one H100.", "r²SCAN single point of the host alone in the dipole's cell, with a search for lower electronic states, in our DFT code (405 atoms): 124 s on one H100.", "RPBE single point of the defect in the dipole's cell, with a search for lower electronic states, in our DFT code (405 atoms): 71 s on one H100.", "RPBE single point of the host alone in the dipole's cell, with a search for lower electronic states, in our DFT code (405 atoms): 76 s on one H200.", "PBEsol relaxation of the host alone in the perfect supercell, with a search for lower electronic states, in our DFT code (216 atoms): 707 s on 16 vCPUs (AMD EPYC).", "PBEsol relaxation of the defect in the perfect supercell, with a search for lower electronic states, in our DFT code (216 atoms): 28 s on one H100.", "PBEsol single point of the host alone in the perfect supercell, on a finer mesh, in our DFT code (216 atoms): 22 s on one H200.", "PBEsol single point of the defect in the perfect supercell, on a finer mesh, in our DFT code (216 atoms): 21 s on one H100.", "r²SCAN single point of the defect in the perfect supercell, with a search for lower electronic states, in our DFT code (216 atoms): 41 s on one H100.", "r²SCAN single point of the host alone in the perfect supercell, with a search for lower electronic states, in our DFT code (216 atoms): 1,597 s on 16 vCPUs (AMD EPYC).", "RPBE single point of the defect in the perfect supercell, with a search for lower electronic states, in our DFT code (216 atoms): 25 s on one H100.", "RPBE single point of the host alone in the perfect supercell, with a search for lower electronic states, in our DFT code (216 atoms): 891 s on 16 vCPUs (AMD EPYC)."]}